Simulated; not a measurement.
{"subject": "Diffusion of Ta along the (10-12)[1-210] symmetric tilt boundary of Ru (hcp)", "series": ["Solutes and the host's own atoms diffusing along the (10-12)[1-210] symmetric tilt boundary of Ru (hcp), in which the moving element changes", "Diffusion of Ta along grain boundaries of Ru (hcp), in which the boundary changes", "Diffusion of Ta along the (10-12)[1-210] symmetric tilt boundary of metals, in which the host changes"], "method": "Plane-wave PAW r²SCAN, at a cutoff of 450 eV, with no spin–orbit coupling, zero-point energy, tunnelling or entropy. The periodic cell has 128 sites and one defect, 8.3 Å from its images. Its size is fixed, as are the atoms at its second boundary, 12.7 Å away. The perfect crystal's cell has 96 sites, and meshes that are about as dense. A learned potential proposed the defect's forms and the hops between them, some of several atoms at once, within about 4.5 Å of the boundary. An optimiser of ours then relaxed on r²SCAN's forces the forms that might be lowest, and the forms and saddles of the lowest routes, aiming at 0.03 eV/Å, on 6 k-points and with a Gaussian smearing of 0.25 eV. Those runs had no spin. It passed by those of the host's hops that the potential, corrected by the case's DFT results, put about 0.3 eV or more under their route's top. Hops in which atoms pass from site to site in a ring round the cell were left out. Each relaxed hop was traced from end to end, in steps that move no atom by more than about 1 Å, so a short one may have no points but its ends and its top. No frequencies were calculated. Each energy is a single point on 36 k-points, with a search for lower electronic states, extrapolated from a smearing of 0.15 eV. There the program solves a few k-points and interpolates to the rest, and the search's trials take a coarser mesh. The other methods are such single points on r²SCAN's deciding structures, on 36 k-points, scaled to their own volume of Ru: PBEsol (360 eV, lengths × 0.9954) and RPBE (360 eV, lengths × 1.0116). Lengths, charges and moments are r²SCAN's. A route is a chain of hops that carries Ta on without end, at least partly along the named direction, and its migration barrier is its highest point over that defect's lowest form. A guest and its vacancy or extra atom travel together, within about half the cell's width, so routes on which they part are left out. Each activation energy counts from the lowest state in its own cell, so where the boundary binds the mover it can have a higher one than the crystal and still carry more. An activation energy adds the cost of forming that defect from the lowest state of Ta in the same cell, with the host's atoms taken from or given to the perfect crystal.", "known_errors": "In random cases without a gap, a second search, twice as hard and on another potential, changed the easiest direction's value by 0.03 eV on average (2% of the mean value), and by over 0.1 eV in 4 of 32, and the other direction's by 0.02 eV on average (1% of the mean value), and by over 0.1 eV in 3 of 32. In tests, mostly of metals' grain boundaries, a new search in a cell of about twice the area changed the easiest direction's value by 0.15 eV on average (8% of the mean value), and by over 0.1 eV in 7 of 12, and the other direction's by 0.13 eV on average (6% of the mean value), and by over 0.1 eV in 3 of 11. One ordered boundary or interface at 0 K isn't a real one, which is more disordered and has many routes.", "lab_check": "This sort missed its lab check, of activation energies in metals. Differences between guests in one metal were off by 0.41 eV, or 148% of their measured size. Differences between metals' self-diffusion were off by 0.50 eV, or 54% of their measured size. Most guests' measurements are of the triple product, which includes segregation, and were compared with the route's top over the guest in the perfect crystal. The median of three of our higher-energy boundaries stood for a polycrystal. Each was taken in its easiest direction, though a real polycrystal needs the harder ones too.", "clean_boundary": {"method": "r²SCAN", "crystal": "hcp", "disorientation_deg": 84.59, "energy_J_m2": 0.97, "excess_volume_A": 0.09, "work_of_separation_J_m2": 5.69, "roomiest_hole_radius_A": 1.89, "roomiest_hole_radius_in_the_bulk_A": 1.89, "repeat_in_coincidence_cells": 1, "found_by": "A search of 2,447 trials on interatomic potentials, ranked by the learned PET-MAD, varied the grains' slide, the boundary's number of atoms and its repeat, at the crystal's composition. r²SCAN relaxed the lowest candidates, and this is the lowest of those that ended soundly, or the simplest that ties with it."}, "in_the_perfect_crystal": [{"defect": "Ta on a site", "searched": {"PET-MAD": {"starts": 5, "forms": 1}, "r²SCAN": {"forms": 1}}, "forms": [{"form": "A", "Ta": {"neighbours_A": {"Ru": [2.68, 2.68, 2.68, 2.68, 2.68, 2.68, 2.74, 2.74, 2.74, 2.74, 2.74, 2.74]}, "next_atom_beyond_those_A": 3.78, "Voronoi_volume_A3": 14.0, "from_the_nearest_Ru_site_A": 0.0, "Bader_charge_e": 1.4}, "over_the_lowest_form_eV": {"r²SCAN": 0.0}}], "lowest_form_over_the_lowest_state_of_Ta_here_eV": {"r²SCAN": 0.0, "PBEsol": 0.0, "RPBE": 0.0}}, {"defect": "Ta in place of Ru, with one Ru vacancy", "searched": {"PET-MAD": {"starts": 40, "forms": 14, "paths": 50}, "r²SCAN": {"forms": 7, "paths": 3, "further_tops_looked_at": 2}}, "forms": [{"form": "A", "Ta": {"neighbours_A": {"Ru": [2.63, 2.63, 2.66, 2.66, 2.73, 2.74, 2.74, 2.75, 2.75, 2.79, 2.79]}, "next_atom_beyond_those_A": 3.68, "Voronoi_volume_A3": 15.4, "from_the_nearest_Ru_site_A": 0.13, "Bader_charge_e": 1.39}, "emptiest_Ru_site_before_it_was_emptied": {"neighbours_A": {"Ru": [2.64, 2.64, 2.64, 2.64, 2.64, 2.64, 2.7, 2.7, 2.7, 2.7, 2.7, 2.7]}, "next_atom_beyond_those_A": 3.78, "Voronoi_volume_A3": 13.5}, "nearest_atom_to_that_site_now_A": 2.51, "Ta_to_that_A": 2.51, "over_the_lowest_form_eV": {"r²SCAN": 0.0}}, {"form": "B", "Ta": {"neighbours_A": {"Ru": [2.67, 2.67, 2.68, 2.69, 2.69, 2.71, 2.71, 2.73, 2.73, 2.74, 2.75, 2.75]}, "next_atom_beyond_those_A": 3.75, "Voronoi_volume_A3": 14.1, "from_the_nearest_Ru_site_A": 0.03, "Bader_charge_e": 1.41}, "emptiest_Ru_site_before_it_was_emptied": {"neighbours_A": {"Ru": [2.64, 2.64, 2.64, 2.64, 2.64, 2.64, 2.7, 2.7, 2.7, 2.7, 2.7, 2.7]}, "next_atom_beyond_those_A": 3.78, "Voronoi_volume_A3": 13.5}, "nearest_atom_to_that_site_now_A": 2.56, "Ta_to_that_A": 5.02, "over_the_lowest_form_eV": {"r²SCAN": 0.03}}, {"form": "C", "Ta": {"neighbours_A": {"Ru": [2.64, 2.64, 2.67, 2.68, 2.68, 2.71, 2.72, 2.72, 2.77, 2.79, 2.86]}, "next_atom_beyond_those_A": 3.66, "Voronoi_volume_A3": 15.4, "from_the_nearest_Ru_site_A": 0.12, "Bader_charge_e": 1.38}, "emptiest_Ru_site_before_it_was_emptied": {"neighbours_A": {"Ru": [2.64, 2.64, 2.64, 2.64, 2.64, 2.64, 2.7, 2.7, 2.7, 2.7, 2.7, 2.7]}, "next_atom_beyond_those_A": 3.78, "Voronoi_volume_A3": 13.5}, "nearest_atom_to_that_site_now_A": 2.59, "Ta_to_that_A": 2.59, "over_the_lowest_form_eV": {"r²SCAN": 0.07}}, {"form": "D", "Ta": {"neighbours_A": {"Ru": [2.67, 2.67, 2.67, 2.67, 2.68, 2.68, 2.73, 2.73, 2.74, 2.74, 2.76, 2.76]}, "next_atom_beyond_those_A": 3.77, "Voronoi_volume_A3": 14.0, "from_the_nearest_Ru_site_A": 0.0, "Bader_charge_e": 1.42}, "emptiest_Ru_site_before_it_was_emptied": {"neighbours_A": {"Ru": [2.64, 2.64, 2.64, 2.64, 2.64, 2.64, 2.7, 2.7, 2.7, 2.7, 2.7, 2.7]}, "next_atom_beyond_those_A": 3.78, "Voronoi_volume_A3": 13.5}, "nearest_atom_to_that_site_now_A": 2.61, "Ta_to_that_A": 5.41, "over_the_lowest_form_eV": {"r²SCAN": 0.09}}, {"form": "E", "Ta": {"neighbours_A": {"Ru": [2.67, 2.67, 2.68, 2.68, 2.68, 2.68, 2.73, 2.73, 2.74, 2.74, 2.75, 2.75]}, "next_atom_beyond_those_A": 3.77, "Voronoi_volume_A3": 14.0, "from_the_nearest_Ru_site_A": 0.0, "Bader_charge_e": 1.4}, "emptiest_Ru_site_before_it_was_emptied": {"neighbours_A": {"Ru": [2.64, 2.64, 2.64, 2.64, 2.64, 2.64, 2.7, 2.7, 2.7, 2.7, 2.7, 2.7]}, "next_atom_beyond_those_A": 3.78, "Voronoi_volume_A3": 13.5}, "nearest_atom_to_that_site_now_A": 2.61, "Ta_to_that_A": 4.68, "over_the_lowest_form_eV": {"r²SCAN": 0.14}}], "lowest_form_over_the_lowest_state_of_Ta_here_eV": {"r²SCAN": 2.72, "PBEsol": 2.92, "RPBE": 2.57}, "main_hops": [{"hop": 1, "between_forms": ["C", "C"], "atoms_that_move_A": [["Ta", 2.47]], "Ta_at_the_top": {"neighbours_A": {"Ru": [2.44, 2.48, 2.48, 2.52, 2.89, 2.89, 2.89, 2.89]}, "next_atom_beyond_those_A": 3.5, "Voronoi_volume_A3": 17.3, "Bader_charge_e": 1.38}, "top_over_its_two_ends_eV": {"r²SCAN": [1.54, 1.54]}, "top_over_the_lowest_form_eV": {"r²SCAN": 1.62}}, {"hop": 2, "between_forms": ["one that isn't listed", "C"], "atoms_that_move_A": [["Ru", 2.66]], "Ru_at_the_top": {"neighbours_A": {"Ru": [2.4, 2.45, 2.45, 2.54, 2.8, 2.8, 2.86, 2.86]}, "next_atom_beyond_those_A": 3.42, "Voronoi_volume_A3": 16.8, "Bader_charge_e": 0.07}, "top_over_the_lowest_form_eV": {"r²SCAN": 2.32}}, {"hop": 3, "between_forms": ["E", "C"], "atoms_that_move_A": [["Ru", 2.64]], "Ru_at_the_top": {"neighbours_A": {"Ru": [2.39, 2.44, 2.44, 2.55, 2.81, 2.81, 2.82, 2.82]}, "next_atom_beyond_those_A": 3.47, "Voronoi_volume_A3": 16.8, "Bader_charge_e": 0.07}, "top_over_its_two_ends_eV": {"r²SCAN": [2.24, 2.3]}, "top_over_the_lowest_form_eV": {"r²SCAN": 2.37}}], "lowest_route_in_any_direction": {"hops_in_a_repeat": 6, "repeat_A": 2.7, "highest_hop": 3, "migration_barrier_eV": {"r²SCAN": 2.37, "PBEsol": 2.44, "RPBE": 2.18}}}, {"defect": "Ta as an interstitial, or on a site beside an interstitial Ru atom", "not_calculated": "The learned potential put this defect's forms, and any routes that it found, over 1 eV above another's."}], "at_the_boundary": [{"defect": "Ta on a site", "searched": {"PET-MAD": {"starts": 22, "forms": 6}, "r²SCAN": {"forms": 1}}, "forms": [{"form": "A", "Ta": {"height_A": 0.0, "neighbours_A": {"Ru": [2.6, 2.69, 2.69, 2.75, 2.75, 2.75, 2.75, 2.92, 2.93, 2.93, 2.93, 2.95, 2.95]}, "next_atom_beyond_those_A": 3.72, "Voronoi_volume_A3": 15.2, "from_the_nearest_Ru_site_A": 0.03, "Bader_charge_e": 1.4}, "over_the_lowest_form_eV": {"r²SCAN": 0.0}}], "lowest_form_over_the_lowest_state_of_Ta_here_eV": {"r²SCAN": 0.0, "PBEsol": 0.0, "RPBE": 0.0}}, {"defect": "Ta in place of Ru, with one Ru vacancy", "searched": {"PET-MAD": {"starts": 122, "forms": 109, "paths": 337}, "r²SCAN": {"forms": 18, "paths": 14, "further_tops_looked_at": 10}}, "forms": [{"form": "A", "Ta": {"height_A": 0.0, "neighbours_A": {"Ru": [2.69, 2.69, 2.79, 2.79, 2.79, 2.79, 2.79, 2.8, 2.8, 2.8, 2.94, 2.95]}, "next_atom_beyond_those_A": 3.66, "Voronoi_volume_A3": 15.9, "from_the_nearest_Ru_site_A": 0.14, "Bader_charge_e": 1.38}, "emptiest_Ru_site_before_it_was_emptied": {"height_A": 0.0, "neighbours_A": {"Ru": [2.53, 2.53, 2.53, 2.53, 2.59, 2.64, 2.64, 2.64, 2.64, 2.7, 2.7]}, "next_atom_beyond_those_A": 3.55, "Voronoi_volume_A3": 12.9}, "nearest_atom_to_that_site_now_A": 2.44, "Ta_to_that_A": 2.45, "over_the_lowest_form_eV": {"r²SCAN": 0.0}}, {"form": "B", "Ta": {"height_A": 0.0, "neighbours_A": {"Ru": [2.61, 2.69, 2.71, 2.74, 2.75, 2.77, 2.78, 2.89, 2.89, 2.91, 2.91, 2.93, 2.93]}, "next_atom_beyond_those_A": 3.73, "Voronoi_volume_A3": 15.1, "from_the_nearest_Ru_site_A": 0.03, "Bader_charge_e": 1.39}, "emptiest_Ru_site_before_it_was_emptied": {"height_A": 0.0, "neighbours_A": {"Ru": [2.53, 2.53, 2.53, 2.53, 2.59, 2.64, 2.64, 2.64, 2.64, 2.7, 2.7]}, "next_atom_beyond_those_A": 3.55, "Voronoi_volume_A3": 12.9}, "nearest_atom_to_that_site_now_A": 2.41, "Ta_to_that_A": 3.72, "over_the_lowest_form_eV": {"r²SCAN": 0.19}}, {"form": "C", "Ta": {"height_A": 1.26, "neighbours_A": {"Ru": [2.61, 2.65, 2.68, 2.69, 2.7, 2.71, 2.73, 2.75, 2.75, 2.79, 2.8]}, "next_atom_beyond_those_A": 3.66, "Voronoi_volume_A3": 15.2, "from_the_nearest_Ru_site_A": 0.09, "Bader_charge_e": 1.38}, "emptiest_Ru_site_before_it_was_emptied": {"height_A": 0.0, "neighbours_A": {"Ru": [2.53, 2.53, 2.53, 2.53, 2.59, 2.64, 2.64, 2.64, 2.64, 2.7, 2.7]}, "next_atom_beyond_those_A": 3.55, "Voronoi_volume_A3": 12.9}, "nearest_atom_to_that_site_now_A": 2.39, "Ta_to_that_A": 2.56, "over_the_lowest_form_eV": {"r²SCAN": 0.54}}, {"form": "D", "Ta": {"height_A": 0.0, "neighbours_A": {"Ru": [2.52, 2.52, 2.59, 2.59, 2.62, 2.62, 2.67, 2.69, 2.69, 2.88]}, "next_atom_beyond_those_A": 3.5, "Voronoi_volume_A3": 14.1, "from_the_nearest_Ru_site_A": 0.09, "Bader_charge_e": 1.31}, "emptiest_Ru_site_before_it_was_emptied": {"height_A": 0.0, "neighbours_A": {"Ru": [2.53, 2.53, 2.53, 2.53, 2.59, 2.64, 2.64, 2.64, 2.64, 2.7, 2.7]}, "next_atom_beyond_those_A": 3.55, "Voronoi_volume_A3": 12.9}, "nearest_atom_to_that_site_now_A": 2.42, "Ta_to_that_A": 2.62, "over_the_lowest_form_eV": {"r²SCAN": 0.59}}, {"form": "E", "Ta": {"height_A": 0.0, "neighbours_A": {"Ru": [2.62, 2.71, 2.71, 2.74, 2.75, 2.75, 2.94, 2.94, 2.95, 2.95, 2.97, 2.97]}, "next_atom_beyond_those_A": 3.62, "Voronoi_volume_A3": 17.0, "from_the_nearest_Ru_site_A": 0.06, "Bader_charge_e": 1.38}, "emptiest_Ru_site_before_it_was_emptied": {"height_A": 0.0, "neighbours_A": {"Ru": [2.59, 2.67, 2.67, 2.67, 2.67, 2.7, 2.7, 2.93, 2.93, 2.93, 2.93, 2.94, 2.94]}, "next_atom_beyond_those_A": 3.74, "Voronoi_volume_A3": 14.8}, "nearest_atom_to_that_site_now_A": 2.48, "Ta_to_that_A": 2.64, "over_the_lowest_form_eV": {"r²SCAN": 1.07}}, {"form": "F", "Ta": {"height_A": 0.15, "neighbours_A": {"Ru": [2.54, 2.57, 2.59, 2.59, 2.63, 2.67, 2.68, 2.69, 2.76, 2.87]}, "next_atom_beyond_those_A": 3.28, "Voronoi_volume_A3": 15.1, "from_the_nearest_Ru_site_A": 0.28, "Bader_charge_e": 1.35}, "emptiest_Ru_site_before_it_was_emptied": {"height_A": 1.31, "neighbours_A": {"Ru": [2.62, 2.64, 2.64, 2.65, 2.65, 2.67, 2.67, 2.7, 2.7, 2.71, 2.71, 2.81]}, "next_atom_beyond_those_A": 3.66, "Voronoi_volume_A3": 13.6}, "nearest_atom_to_that_site_now_A": 2.37, "Ta_to_that_A": 2.37, "over_the_lowest_form_eV": {"r²SCAN": 1.43}}], "lowest_form_over_the_lowest_state_of_Ta_here_eV": {"r²SCAN": 1.45, "PBEsol": 1.59, "RPBE": 1.39}, "main_hops": [{"hop": 1, "between_forms": ["E", "E"], "atoms_that_move_A": [["Ta", 2.58]], "Ta_at_the_top": {"height_A": 0.0, "neighbours_A": {"Ru": [2.58, 2.58, 2.62, 2.62, 2.75, 2.76]}, "next_atom_beyond_those_A": 3.24, "Voronoi_volume_A3": 19.1, "Bader_charge_e": 1.4}, "top_over_its_two_ends_eV": {"r²SCAN": [1.03, 1.03]}, "top_over_the_lowest_form_eV": {"r²SCAN": 2.11}}, {"hop": 2, "between_forms": ["F", "C"], "atoms_that_move_A": [["Ta", 2.29]], "Ta_at_the_top": {"height_A": 0.6, "neighbours_A": {"Ru": [2.43, 2.47, 2.51, 2.52]}, "next_atom_beyond_those_A": 2.83, "Voronoi_volume_A3": 16.6, "Bader_charge_e": 1.38}, "top_over_its_two_ends_eV": {"r²SCAN": [0.72, 1.6]}, "top_over_the_lowest_form_eV": {"r²SCAN": 2.15}}, {"hop": 3, "between_forms": ["B", "E"], "atoms_that_move_A": [["Ru", 2.37]], "Ru_at_the_top": {"height_A": 0.0, "neighbours_A": {"Ru": [2.45, 2.46, 2.47, 2.47]}, "next_atom_beyond_those_A": 2.87, "Voronoi_volume_A3": 17.5, "Bader_charge_e": -0.01}, "top_over_its_two_ends_eV": {"r²SCAN": [2.29, 1.4]}, "top_over_the_lowest_form_eV": {"r²SCAN": 2.48}}, {"hop": 4, "between_forms": ["one that isn't listed", "one that isn't listed"], "atoms_that_move_A": [["Ru", 2.48]], "Ru_at_the_top": {"height_A": 2.0, "neighbours_A": {"Ru": [2.43, 2.46, 2.55, 2.57, 2.58, 2.82, 3.02]}, "next_atom_beyond_those_A": 3.1, "Voronoi_volume_A3": 16.9, "Bader_charge_e": 0.04}, "top_over_the_lowest_form_eV": {"r²SCAN": 2.92}}, {"hop": 5, "between_forms": ["D", "F"], "atoms_that_move_A": [["Ru", 2.58]], "Ru_at_the_top": {"height_A": 0.68, "neighbours_A": {"Ru": [2.39, 2.46, 2.53, 2.75, 2.8, 2.85, 2.9], "Ta": [2.48]}, "next_atom_beyond_those_A": 3.21, "Voronoi_volume_A3": 16.3, "Bader_charge_e": -0.12}, "top_over_its_two_ends_eV": {"r²SCAN": [2.44, 1.6]}, "top_over_the_lowest_form_eV": {"r²SCAN": 3.02}}], "lowest_route_along_[1-210]": {"hops_in_a_repeat": 7, "repeat_A": {"[1-210]": 2.7, "[10-1-1]": 0.0}, "highest_hop": 3, "migration_barrier_eV": {"r²SCAN": 2.48, "PBEsol": 2.57, "RPBE": 2.27}}, "lowest_route_along_[10-1-1]": {"hops_in_a_repeat": 20, "repeat_A": {"[1-210]": 0.0, "[10-1-1]": 6.33}, "highest_hop": 5, "migration_barrier_eV": {"r²SCAN": 3.02, "PBEsol": 3.13, "RPBE": 2.79}}}, {"defect": "Ta as an interstitial, or on a site beside an interstitial Ru atom", "not_calculated": "The learned potential put this defect's forms, and any routes that it found, over 1 eV above another's."}], "result": {"in the perfect crystal": {"carried_in_r²SCAN_by": "Ta in place of Ru, with one Ru vacancy", "activation_energy_eV": {"r²SCAN": 5.1, "PBEsol": 5.36, "RPBE": 4.74}}, "along [1-210]": {"carried_in_r²SCAN_by": "Ta in place of Ru, with one Ru vacancy", "activation_energy_eV": {"r²SCAN": 3.93, "PBEsol": 4.16, "RPBE": 3.66}}, "along [10-1-1]": {"carried_in_r²SCAN_by": "Ta in place of Ru, with one Ru vacancy", "activation_energy_eV": {"r²SCAN": 4.48, "PBEsol": 4.72, "RPBE": 4.19}}, "segregation_energy_eV_negative_if_bound": {"r²SCAN": -0.51, "PBEsol": -0.56, "RPBE": -0.48}, "easiest_top_over_the_lowest_state_in_the_perfect_crystal_eV": {"r²SCAN": 3.42, "PBEsol": 3.6, "RPBE": 3.19}, "easiest_direction_less_the_perfect_crystal_eV": {"r²SCAN": -1.16, "PBEsol": -1.2, "RPBE": -1.08}, "agreement": "The methods agree on the sign. In r²SCAN, PBEsol and RPBE the activation energy is lower along the boundary. They span 0.12 eV, or 10% of the largest.", "with_the_segregation_energy_counted": {"about": "That difference plus the segregation energy is the change in the activation energy of the flux of Ta, while it's dilute and in equilibrium with the perfect crystal. A strongly bound one soon fills its sites, and then gains less.", "easiest_direction_less_the_perfect_crystal_eV": {"r²SCAN": -1.67, "PBEsol": -1.76, "RPBE": -1.56}, "agreement": "The methods agree on the sign. In r²SCAN, PBEsol and RPBE that flux has a lower activation energy along the boundary. They span 0.20 eV, or 11% of the largest."}, "log10_rates": {"about": "The common logarithm of (kT/h) exp(−E/kT), per second, with that activation energy as E. The prefactor is assumed, and entropies and correlation are left out, so it may be off by a few powers of ten.", "at_100_C": {"easiest direction": {"r²SCAN": -40.2, "PBEsol": -43.3, "RPBE": -36.5, "spread": 6.8}, "perfect crystal": {"r²SCAN": -56.0, "PBEsol": -59.5, "RPBE": -51.1, "spread": 8.4}}, "at_400_C": {"easiest direction": {"r²SCAN": -16.3, "PBEsol": -18.0, "RPBE": -14.3, "spread": 3.7}, "perfect crystal": {"r²SCAN": -25.0, "PBEsol": -27.0, "RPBE": -22.3, "spread": 4.7}}}}, "structures": {"of": "Ta in place of Ru, with one Ru vacancy, at the boundary, relaxed in r²SCAN", "cell_A": [[5.4082, 6.3328, 0.0], [-5.4082, 6.3328, 0.0], [0.0, 0.0, 25.3881]], "boundary_at_z_A": 12.69, "symbols": "Ru Ru Ru Ru Ru Ru Ru Ru Ru Ru Ru Ru Ru Ru Ru Ru Ru Ru Ru Ru Ru Ru Ru Ru Ru Ru Ru Ru Ru Ru Ru Ru Ru Ru Ru Ru Ru Ru Ru Ru Ru Ru Ru Ru Ru Ru Ru Ru Ru Ru Ru Ru Ru Ru Ru Ru Ru Ru Ru Ru Ru Ru Ru Ru Ru Ru Ru Ru Ru Ru Ru Ru Ru Ru Ru Ru Ru Ru Ru Ru Ru Ru Ru Ru Ru Ru Ru Ru Ru Ru Ru Ru Ru Ru Ru Ru Ru Ru Ru Ru Ru Ru Ru Ru Ru Ru Ru Ru Ru Ru Ru Ru Ru Ru Ru Ru Ru Ru Ru Ru Ru Ru Ru Ru Ru Ru Ta", "lowest_form_A": [[-2.7, 10.18, 0.0], [-2.7, 7.59, 0.0], [-1.35, 12.03, 1.31], [-1.35, 9.3, 1.95], [-1.35, 9.3, 23.44], [-1.35, 12.03, 24.08], [0.0, 3.85, 0.0], [0.0, 1.26, 0.0], [1.35, 5.7, 1.31], [1.35, 2.97, 1.95], [1.35, 2.97, 23.44], [1.35, 5.7, 24.08], [0.0, 10.18, 0.0], [0.0, 7.59, 0.0], [1.35, 12.03, 1.31], [1.35, 9.3, 1.95], [1.35, 9.3, 23.44], [1.35, 12.03, 24.08], [2.7, 10.18, 0.0], [2.7, 7.59, 0.0], [4.06, 12.03, 1.31], [4.06, 9.3, 1.95], [4.06, 9.3, 23.44], [4.06, 12.03, 24.08], [-2.7, 7.3, 2.93], [-2.7, 11.05, 3.46], [-1.35, 9.06, 4.54], [-1.35, 6.47, 5.04], [-2.7, 10.78, 6.11], [-2.7, 8.19, 6.64], [-1.34, 12.52, 7.68], [-1.35, 9.93, 8.2], [-2.7, 7.94, 9.3], [-2.7, 11.68, 9.78], [-1.39, 9.66, 10.82], [-1.36, 7.0, 11.39], [-1.36, 7.0, 14.0], [-1.39, 9.67, 14.57], [-2.7, 11.68, 15.61], [-2.7, 7.94, 16.09], [-1.35, 9.93, 17.18], [-1.34, 12.52, 17.7], [-2.7, 8.19, 18.74], [-2.7, 10.78, 19.28], [-1.35, 6.47, 20.35], [-1.35, 9.06, 20.84], [-2.7, 11.05, 21.93], [-2.7, 7.3, 22.46], [0.0, 0.97, 2.93], [0.0, 4.72, 3.45], [1.35, 2.73, 4.54], [1.35, 0.14, 5.04], [0.0, 4.46, 6.09], [0.0, 1.86, 6.64], [1.34, 6.19, 7.68], [1.35, 3.6, 8.2], [0.0, 1.59, 9.26], [0.0, 5.35, 9.83], [1.4, 3.33, 10.82], [1.37, 0.67, 11.39], [-0.02, 2.48, 12.69], [0.02, 5.06, 12.69], [1.37, 0.66, 14.0], [1.4, 3.33, 14.57], [0.0, 5.35, 15.56], [0.0, 1.59, 16.12], [1.35, 3.6, 17.18], [1.34, 6.19, 17.7], [0.0, 1.86, 18.75], [0.0, 4.46, 19.29], [1.35, 0.14, 20.35], [1.35, 2.73, 20.84], [0.0, 4.72, 21.93], [0.0, 0.97, 22.46], [0.0, 7.3, 2.93], [0.0, 11.05, 3.45], [1.35, 9.07, 4.54], [1.35, 6.48, 5.03], [0.0, 10.79, 6.09], [0.0, 8.19, 6.64], [1.35, 12.52, 7.68], [1.35, 9.92, 8.18], [0.0, 7.92, 9.26], [-0.0, 11.68, 9.83], [1.37, 9.7, 10.75], [1.36, 6.99, 11.36], [0.02, 8.81, 12.7], [-0.01, 11.39, 12.69], [1.36, 6.99, 14.02], [1.37, 9.7, 14.64], [-0.0, 11.68, 15.56], [0.0, 7.92, 16.12], [1.35, 9.92, 17.21], [1.35, 12.52, 17.71], [0.0, 8.19, 18.75], [0.0, 10.79, 19.29], [1.35, 6.48, 20.35], [1.35, 9.07, 20.85], [0.0, 11.05, 21.93], [0.0, 7.3, 22.46], [2.7, 7.3, 2.93], [2.7, 11.05, 3.45], [4.06, 9.06, 4.54], [4.06, 6.48, 5.03], [2.71, 10.79, 6.09], [2.7, 8.19, 6.63], [4.06, 12.52, 7.68], [4.06, 9.92, 8.18], [2.71, 7.92, 9.26], [2.71, 11.7, 9.79], [4.04, 9.7, 10.75], [4.05, 6.99, 11.36], [2.71, 8.82, 12.69], [2.71, 11.43, 12.69], [4.05, 6.99, 14.02], [4.04, 9.71, 14.64], [2.71, 11.7, 15.6], [2.71, 7.92, 16.13], [4.06, 9.92, 17.21], [4.06, 12.52, 17.71], [2.71, 8.19, 18.76], [2.71, 10.79, 19.3], [4.06, 6.48, 20.35], [4.06, 9.06, 20.85], [2.7, 11.05, 21.94], [2.7, 7.3, 22.46], [-2.7, 11.26, 12.69]], "top_of_the_easiest_route_A": [[-2.7, 10.18, 0.0], [-2.7, 7.59, 0.0], [-1.35, 12.03, 1.31], [-1.35, 9.3, 1.95], [-1.35, 9.3, 23.44], [-1.35, 12.03, 24.08], [0.0, 3.85, 0.0], [0.0, 1.26, 0.0], [1.35, 5.7, 1.31], [1.35, 2.97, 1.95], [1.35, 2.97, 23.44], [1.35, 5.7, 24.08], [0.0, 10.18, 0.0], [0.0, 7.59, 0.0], [1.35, 12.03, 1.31], [1.35, 9.3, 1.95], [1.35, 9.3, 23.44], [1.35, 12.03, 24.08], [2.7, 10.18, 0.0], [2.7, 7.59, 0.0], [4.06, 12.03, 1.31], [4.06, 9.3, 1.95], [4.06, 9.3, 23.44], [4.06, 12.03, 24.08], [-2.7, 7.3, 2.92], [-2.7, 11.05, 3.44], [-1.35, 9.07, 4.53], [-1.35, 6.48, 5.02], [-2.7, 10.79, 6.07], [-2.7, 8.19, 6.62], [-1.35, 12.52, 7.66], [-1.35, 9.93, 8.16], [-2.7, 7.92, 9.25], [-2.7, 11.7, 9.8], [-1.35, 9.69, 10.74], [-1.32, 6.97, 11.36], [-2.73, 8.8, 12.7], [-1.31, 6.97, 14.03], [-1.35, 9.69, 14.65], [-2.7, 11.7, 15.59], [-2.69, 7.92, 16.13], [-1.35, 9.93, 17.23], [-1.35, 12.52, 17.73], [-2.7, 8.19, 18.77], [-2.7, 10.79, 19.32], [-1.35, 6.48, 20.37], [-1.35, 9.06, 20.86], [-2.7, 11.05, 21.95], [-2.7, 7.3, 22.47], [0.0, 0.97, 2.92], [0.0, 4.72, 3.44], [1.35, 2.73, 4.53], [1.36, 0.14, 5.02], [0.0, 4.46, 6.06], [0.0, 1.86, 6.61], [1.35, 6.18, 7.66], [1.36, 3.59, 8.13], [0.0, 1.58, 9.25], [0.01, 5.35, 9.76], [1.37, 3.32, 10.67], [1.34, 0.65, 11.38], [-0.02, 3.57, 12.69], [1.34, 0.65, 14.01], [1.37, 3.32, 14.72], [0.01, 5.35, 15.62], [0.0, 1.58, 16.14], [1.36, 3.59, 17.26], [1.35, 6.18, 17.73], [0.0, 1.86, 18.77], [0.0, 4.46, 19.33], [1.36, 0.14, 20.37], [1.36, 2.73, 20.86], [0.0, 4.72, 21.95], [0.0, 0.97, 22.47], [0.0, 7.3, 2.91], [0.0, 11.06, 3.44], [1.35, 9.07, 4.52], [1.35, 6.48, 5.01], [0.0, 10.79, 6.07], [0.0, 8.19, 6.62], [1.35, 12.52, 7.66], [1.35, 9.93, 8.15], [-0.0, 7.92, 9.22], [-0.01, 11.68, 9.78], [1.34, 9.7, 10.74], [1.32, 7.04, 11.32], [-0.01, 8.83, 12.69], [-0.0, 11.41, 12.69], [1.32, 7.04, 14.07], [1.34, 9.7, 14.65], [-0.01, 11.68, 15.61], [-0.0, 7.92, 16.17], [1.35, 9.93, 17.23], [1.36, 12.52, 17.73], [0.0, 8.19, 18.77], [0.0, 10.79, 19.32], [1.35, 6.48, 20.37], [1.35, 9.07, 20.86], [0.0, 11.06, 21.95], [0.0, 7.3, 22.47], [2.7, 7.3, 2.92], [2.7, 11.06, 3.44], [4.06, 9.07, 4.53], [4.06, 6.48, 5.01], [2.7, 10.79, 6.07], [2.7, 8.19, 6.62], [4.05, 12.51, 7.66], [4.06, 9.92, 8.12], [2.7, 7.91, 9.25], [2.69, 11.7, 9.81], [4.02, 9.69, 10.66], [4.09, 7.03, 11.36], [2.73, 8.82, 12.69], [2.82, 11.4, 12.69], [4.1, 7.03, 14.02], [4.02, 9.69, 14.72], [2.69, 11.7, 15.58], [2.7, 7.92, 16.14], [4.06, 9.92, 17.26], [4.06, 12.51, 17.72], [2.7, 8.19, 18.77], [2.7, 10.79, 19.32], [4.06, 6.48, 20.37], [4.06, 9.06, 20.86], [2.7, 11.06, 21.95], [2.7, 7.3, 22.47], [-2.78, 11.43, 12.69]]}, "run_times": ["search for forms and paths on the learned potential PET-MAD, 13 runs (95 to 128 atoms): 1 to 4,770 s each on 8 vCPUs (AMD EPYC, Intel Xeon).", "search for forms and paths on the learned potential PET-MAD, 2 runs (127 to 129 atoms): 1,923 to 4,965 s each on 16 vCPUs (AMD EPYC).", "r²SCAN relaxations of forms, paths and saddles in the DFT code, 46 runs (95 to 128 atoms): 169 to 5,241 s each on 8 vCPUs (AMD EPYC, Intel Xeon).", "r²SCAN single point, with a search for lower electronic states, in the DFT code (128 atoms): 44 s on one H100.", "PBEsol stresses of the perfect crystal, for its lattice, in the DFT code (2 atoms): 13 s on 16 vCPUs (AMD EPYC).", "PBEsol single point, with a search for lower electronic states, in the DFT code, 4 runs (127 to 128 atoms): 20 to 27 s each on one H100.", "RPBE stresses of the perfect crystal, for its lattice, in the DFT code (2 atoms): 13 s on 16 vCPUs (AMD EPYC).", "RPBE single point, with a search for lower electronic states, in the DFT code, 4 runs (127 to 128 atoms): 20 to 32 s each on one H100.", "r²SCAN single point, with a search for lower electronic states, in the DFT code, 12 runs (127 to 128 atoms): 663 to 1,987 s each on 16 vCPUs (AMD EPYC, Intel Xeon).", "PBEsol single point, with a search for lower electronic states, in the DFT code (128 atoms): 284 s on 16 vCPUs (AMD EPYC).", "RPBE single point, with a search for lower electronic states, in the DFT code (128 atoms): 331 s on 16 vCPUs (AMD EPYC).", "r²SCAN single point, with a search for lower electronic states, in the DFT code, 10 runs (95 to 96 atoms): 510 to 956 s each on 8 vCPUs (AMD EPYC).", "PBEsol single point, with a search for lower electronic states, in the DFT code, 6 runs (95 to 96 atoms): 238 to 332 s each on 8 vCPUs (AMD EPYC).", "RPBE single point, with a search for lower electronic states, in the DFT code, 6 runs (95 to 96 atoms): 251 to 318 s each on 8 vCPUs (AMD EPYC)."]}